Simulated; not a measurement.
{"property": "binding of a point defect to a dislocation", "host": "Ag", "host_structure": "fcc", "dislocation": "1/2⟨110⟩ edge dislocation", "burgers_vector": "1/2⟨110⟩, 2.87 Å long", "line": "⟨112⟩", "glide_plane": "{111}", "defect": "Mo in place of Ag", "series": ["Substitutes for Ag, and its vacancy, at the 1/2⟨110⟩ edge dislocation in Ag, by defect", "Mo in place of Ag at the dislocations of Ag, by dislocation", "Substitutional Mo at the 1/2⟨110⟩ edge dislocation in fcc elements, by host"], "definition": "The defect's energy in the perfect crystal less that at its best place found at the core, each over the same cell without it, so that a positive value means attraction. The defect is defined by the atoms added and removed, and may take any shape.", "cell": "A periodic cell of 744 atoms, 9.9 Å long along the line, has two straight dislocations of opposite sign. Each lies 25 Å from the nearest other, and the cell was strained to cancel its mean normal stresses across the line, which leaves shear stresses of up to 0.5 GPa. Like dislocations repeat every 45 Å on a glide plane, which makes a split or spread core narrower than a lone one. One dislocation takes the defect.", "method": "Plane-wave PAW DFT in our DFT code, at 0 K, with no vibrations or spin–orbit coupling. Every run has a cutoff of 330 eV (the middle of its fade, and below the program's default for many elements), with our DFT code's larger frozen core for Ag, and Gaussian smearing of 0.25 eV. PBEsol relaxed the structures, at its own lattice. The values in r²SCAN and RPBE are single points on those, scaled to each one's own volume. Each supercell's energy follows our DFT code's search for lower electronic states, magnetic ones included. The reference is a perfect supercell of 288 atoms with the same length along the line. Forces are under 0.02 eV/Å, with the atoms over 11 Å across the line from the defect held, on a 1×1×2 k-mesh that is shifted by a quarter step. Half-shifted meshes of 2×2×6 and 3×3×6 in the two cells, run from the same moments with no new search, change PBEsol's binding by -0.09 eV, which is added to each method's value. They also decide between places within 0.08 eV.", "search": "At the core the learned potential PET-MAD made 39 relaxations, from unlike sites and from random leaps. DFT relaxed 6 structures: the lowest of those and some sites picked for their strain or bonding. The perfect crystal was searched likewise, with 1 in DFT.", "known_errors": "This kind of calculation narrowly missed its check against measurements. r²SCAN gave 9 of 13 bindings within a factor of 1.5 (median error 18%), while H in Al, N in Fe, O in Ta and Ag in Al were 36 to 70% too weak. Differences between like cases had 13 of 16 signs right, but a median error of 53%, where 50% was allowed. That covers only the hosts Al, Fe, Ni, Cu, Ag, Ta and W. In a test with embedded-atom potentials, this cell bound a vacancy 16% more strongly in Al and 26% more strongly in Cu than a cell over twice as wide. In 5 DFT repeats, a line at least half as long again changed the binding by 0.015 eV (3%) on average. In 11 random cases, a search twice as wide and from another seed changed none by over 0.03 eV (3%). On nine bindings in Al, Cu, Mo and W, eight of them in smaller cells, r²SCAN in VASP differed by 0.012 eV (2%) on average, and by at most 0.035 eV (9%). On 27 in Al, Nb and Ta it differed by 0.029 eV (4%) on average, and most for Fe, whose moments differed too: by 0.12 eV (14%) in Ta, and by 0.23 eV in Nb, where our DFT code found no binding. In 58 tests of r²SCAN, PBEsol and RPBE on small cells, these settings gave forces within 0.5% of those at 600 eV with the default cores.", "doubts": ["Some of these results are doubtful; see the notes after them."], "binding_energy_eV": {"PBEsol": -0.02, "r²SCAN": -0.06, "RPBE": -0.05}, "agreement": "At least one is within 0.03 eV of zero, so the sign is unsure. They span 0.04 eV, or 92% of their mean size.", "by_place": {"about": "PBEsol's binding at each unlike place that it relaxed, on the relaxations' mesh, plus the finer meshes' change of the best place's binding. So the other rows can be 0.1 eV off.", "columns": ["x from the core's middle (Å)", "y", "the clean site's volume (% over the crystal's)", "nearest atoms", "binding (eV)"], "rows": [[-2.8, -5.6, -1.3, "12 Ag at 2.78–2.89 Å", -0.02], [18.1, -0.4, 0.0, "12 Ag at 2.84–2.86 Å", -0.02, "between the dislocations"], [-5.5, -3.2, -2.1, "12 Ag at 2.77–2.87 Å", -0.02], [-4.1, -3.3, -1.9, "12 Ag at 2.77–2.88 Å", -0.03], [-6.1, 1.5, 5.7, "13 Ag at 2.78–3.38 Å", -0.11], [-5.4, -0.9, -2.0, "11 Ag at 2.72–2.88 Å", -0.12]]}, "structures_in_PBEsol": {"about": "Of the main states. Atoms are given in Å from the guest, with z along the line, and at the core y normal to {111}. The crystal's nearest neighbours are 2.87 Å apart. A Löwdin charge depends on its basis, and suits only a comparison of the two places.", "clean_core": {"atoms_unlike_the_crystal's_by_common_neighbour_analysis_in_4.96_ang_of_line": {"hcp": 12, "other": 9}}, "at_the_core": {"ang_from_the_core's_middle": 6.3, "side": "the extra half-plane's (compressed)", "clean_site's_Voronoi_volume_percent_over_the_crystal's": -1.3, "nearest_atoms": "12 Ag at 2.78–2.89 Å", "ang_off_its_site": 0.0, "host_atoms_that_moved_over_0.3_bonds": 0, "Lowdin_charge_e": -0.32, "moment_added_to_the_cell_muB": 0.0, "atoms": ["Mo 0.00 0.00 0.00", "Ag 2.78 -0.01 -0.02", "Ag -2.79 0.03 0.05", "Ag -1.39 0.01 -2.45", "Ag 1.39 0.00 2.45", "Ag -1.36 2.36 0.82", "Ag 1.39 -0.01 -2.48", "Ag -1.42 -2.33 -0.80", "Ag 1.40 2.36 0.77", "Ag -1.39 0.02 2.49", "Ag 1.37 -2.36 -0.83", "Ag -0.02 -2.35 1.65", "Ag 0.02 2.35 -1.68", "Ag -2.76 2.40 -1.62", "Ag 2.79 -2.38 1.65", "Ag -2.83 -2.33 1.70", "Ag 0.02 2.38 3.28", "Ag 2.79 2.38 -1.73", "Ag -0.02 -2.37 -3.31"]}, "in_the_perfect_crystal": {"nearest_atoms": "12 Ag at 2.84–2.85 Å", "ang_off_its_site": 0.0, "host_atoms_that_moved_over_0.3_bonds": 0, "Lowdin_charge_e": -0.28, "moment_added_to_the_cell_muB": 1.2, "guest's_Hirshfeld_moment_muB": 1.04, "atoms": ["Mo 0.00 0.00 0.00", "Ag 0.00 -2.32 1.64", "Ag 0.00 2.32 -1.64", "Ag 2.85 0.00 0.00", "Ag -2.85 0.00 0.00", "Ag -1.42 0.00 2.47", "Ag 1.42 0.00 -2.47", "Ag 1.42 -2.32 -0.83", "Ag -1.42 2.32 0.83", "Ag -1.42 -2.32 -0.83", "Ag 1.42 2.33 0.83", "Ag 1.43 0.00 2.47", "Ag -1.43 0.00 -2.47", "Ag 2.87 -2.34 1.65", "Ag -2.87 2.34 -1.65", "Ag -2.87 -2.34 1.65", "Ag 2.87 2.34 -1.65", "Ag 0.00 2.34 3.32", "Ag 0.00 -2.34 -3.32"]}}, "notes_on_the_results": {"doubts": ["The defect's moment at the core is 2.9 μB in r²SCAN and 2.7 μB in RPBE, but its structure was relaxed with 0.0.", "The defect's moment in the perfect crystal is 3.1 μB in r²SCAN and 2.9 μB in RPBE, but its structure was relaxed with 1.2.", "The defect is hardly bound or is repelled, so the value is only that of the best place tried, 6 Å from the core's middle, and would tend to zero farther out."]}, "run_times": ["PBEsol relaxation of the host alone in the dipole's cell, with a search for lower electronic states, in our DFT code (744 atoms): 207 s on one H200.", "a search of a defect's sites and shapes, with the learned potential PET-MAD, 2 runs (288 to 744 atoms): 95 to 135 s each on 16 vCPUs (Intel Xeon).", "PBEsol relaxation of the defect in the dipole's cell, with a search for lower electronic states, in our DFT code, 6 runs (744 atoms): 374 to 591 s each on one H100.", "PBEsol single point of the host alone in the dipole's cell, on a finer mesh, in our DFT code (744 atoms): 96 s on one H200.", "PBEsol single point of the defect in the dipole's cell, on a finer mesh, in our DFT code, 3 runs (744 atoms): 266 to 300 s each on one H100.", "r²SCAN single point of the defect in the dipole's cell, with a search for lower electronic states, in our DFT code (744 atoms): 391 s on one H100.", "r²SCAN single point of the host alone in the dipole's cell, with a search for lower electronic states, in our DFT code (744 atoms): 300 s on one H100.", "RPBE single point of the defect in the dipole's cell, with a search for lower electronic states, in our DFT code (744 atoms): 251 s on one H100.", "RPBE single point of the host alone in the dipole's cell, with a search for lower electronic states, in our DFT code (744 atoms): 197 s on one H200.", "PBEsol relaxation of the host alone in the perfect supercell, with a search for lower electronic states, in our DFT code (288 atoms): 394 s on 32 vCPUs (AMD EPYC).", "PBEsol relaxation of the defect in the perfect supercell, with a search for lower electronic states, in our DFT code (288 atoms): 50 s on one H100.", "PBEsol single point of the host alone in the perfect supercell, on a finer mesh, in our DFT code (288 atoms): 27 s on one H200.", "PBEsol single point of the defect in the perfect supercell, on a finer mesh, in our DFT code (288 atoms): 123 s on one H100.", "r²SCAN single point of the defect in the perfect supercell, with a search for lower electronic states, in our DFT code (288 atoms): 31 s on one H100.", "r²SCAN single point of the host alone in the perfect supercell, with a search for lower electronic states, in our DFT code (288 atoms): 821 s on 32 vCPUs (AMD EPYC).", "RPBE single point of the defect in the perfect supercell, with a search for lower electronic states, in our DFT code (288 atoms): 30 s on one H100.", "RPBE single point of the host alone in the perfect supercell, with a search for lower electronic states, in our DFT code (288 atoms): 510 s on 32 vCPUs (AMD EPYC)."]}